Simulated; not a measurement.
{"formula": "Ca8AuP5", "space_group": "I-4", "property": "effective masses", "method": {"name": "r²SCAN without spin–orbit coupling or phonons, as the bare bands' conductivity masses, averaged over each edge's carriers at 300 K", "program": "The DFT code and BoltzTraP2 26.3.1", "known_error": "In our tests against HSE06 with spin–orbit coupling, r²SCAN's mean masses were 8% off for the electrons of 12 semiconductors and 13% off for the holes of nine, which were mostly too light."}, "notes": ["A carrier's mass is the harmonic mean over directions.", "The distance to the next band is the least at one k-point, among the states within 0.1 eV of the edge.", "Spin–orbit coupling on its heavy atoms can change the masses markedly.", "Coordinates of k are in the reciprocal axes of the conventional cell.", "The remaining notes are on the crystal's structure and ground state.", "The gap in r²SCAN is typically 20 to 30% too narrow, by our tests.", "With spin–orbit coupling a gap in r²SCAN is usually too narrow, so it needn't be nearer the real one than the gap without."], "structure": {"cell": {"a": 8.809, "c": 8.7}, "sites": [["Ca", "8g", 0.0695, 0.1911, 0.3175], ["Ca", "8g", 0.0741, 0.3339, 0.9432], ["Au", "2a", 0, 0, 0], ["P", "2c", 0, 0.5, 0.25], ["P", "8g", 0.1355, 0.2524, 0.6304]], "relaxed_in": "r²SCAN", "starting_structure": "a guess, made by putting other elements into another crystal's structure, and relaxing or resizing it with learned potentials"}, "values": {"electron_mass_mₑ": 2.3, "electron_masses_by_direction_mₑ": {"in the ab plane": 2.0, "along c": 3.4}, "electron_density_of_states_mass_mₑ": 7.9, "effective_density_of_conduction_states_at_300_K_per_cm3": 5.6e+20, "conduction_bottom_at": "near k = (0.54, 0.04, 0.28)", "distance_to_the_next_conduction_band_eV": 0.14, "hole_mass_mₑ": 1.5, "hole_masses_by_direction_mₑ": {"in the ab plane": 1.4, "along c": 1.6}, "hole_density_of_states_mass_mₑ": 3.4, "effective_density_of_valence_states_at_300_K_per_cm3": 1.6e+20, "valence_top_at": "near k = (0.08, 0.25, 0)", "distance_to_the_next_valence_band_eV": 0.0}, "ground_state": {"method": "r²SCAN", "program": "dft", "energy_above_hull_meV_per_atom": 0, "magnetic_order": "none"}, "run_times": {"this_property": ["r²SCAN single point with band energies, 3 runs (14 atoms, 3×3×3 k-mesh): from 9 s (bands at 2 k-points) to 27 s (bands at 32 k-points) on 4 vCPUs (AMD EPYC), summing to 53 s.", "r²SCAN single point with band energies, 4 runs (14 atoms, 3×3×3 k-mesh): from 20 s (bands at 262 k-points) to 36 s (bands at 320 k-points) on 16 vCPUs (AMD EPYC), summing to 1.8 min.", "BoltzTraP2, band interpolation and Boltzmann transport (14 atoms, 7 bands, 492 irreducible k-points): 16 s on 4 vCPUs (AMD EPYC).", "Together these used 34 vCPU-minutes."]}}